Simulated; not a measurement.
{"property": "how strain changes a point defect's energies", "host": "wurtzite GaN", "formula": "GaN", "defect": "an interstitial O", "symbol": "O_i", "method": "Plane-wave PAW DFT, in a supercell of 300 sites with one k-point at Γ, Gaussian smearing of 0.01 eV and no symmetry, at 0 K and without vibrations, dispersion or spin–orbit coupling. Each charge starts from its own lowest site, structure and spin, which a search of many sites, rebonded shapes and random moves had found in r²SCAN and HSE06, without strain. HSE06 relaxed the atoms to 0.005 eV/Å without strain, and to 0.01 at each strain of the series. DD-r²SCAN and r²SCAN each moved the atoms again, without strain. Each method has its own lattice and elastic constants, and its cutoff's middle is 510 eV in HSE06, 570 eV in DD-r²SCAN and 570 eV in r²SCAN. DD-r²SCAN is a dielectric-dependent global hybrid on r²SCAN, whose 18.4% of exact exchange is the inverse of r²SCAN's optical permittivity. G₀W₀ gives only the slope of the host's gap, on r²SCAN's orbitals and lattice and among 6×6×2 k-points, and warned that its gap or screening isn't converged. Each relaxed cell was searched for lower electronic states, with an open shell's net spin held. A strained one starts from the unstrained structure and magnetic order, so another form may come lower under strain. Dipoles come from the stress less the perfect supercell's, averaged over the defect's own symmetry. Charged formation energies have Kumagai and Oba's correction, with r²SCAN's static permittivity and its slope in the strain. Their dipoles take the band edge's own slope, in place of the program's estimated offset.", "known_error": "Against measurements, and as a share of their mean size, HSE06 missed the volumes of 12 dopants in Si, Ge, GaAs and diamond by 20% on average, the pressure shifts of 16 levels in Si, Ge, GaAs and InP by 19%, and the traceless dipoles of 6 defects in Si and diamond by 26%, with every clear sign right. Most of those levels' shifts are largely the band's own. No other host was checked, and so no oxide or nitride.", "definitions": "Strain and stress are positive in tension. The conventional cell's a lies along x and its b in the plane of x and y, and tensors are listed as xx, yy, zz, yz, xz and xy. The elastic dipole is minus the formation energy's slope in the strain, with the atoms' chemical potentials fixed. The relaxation volume is that energy's slope in the pressure, where 1 Å³ is 6.24 meV/GPa. It's the crystal's change of volume at a fixed number of sites. An atom's listed neighbours are only its nearest, and may leave out bonds that are over about a tenth longer. A charged defect's values depend on where its electrons go, and have the Fermi level tied to the valence band's top unless they name the conduction band. Where a strain splits either edge, dipoles and slopes take its mean, while the series takes the highest valence state and the lowest conduction one. Under biaxial strain the crystal is a film on the named plane with a free face, and under uniaxial stress a bar along the named direction with free sides, both by linear elasticity. Slopes are for the printed orientation under each equivalent plane or direction. The series takes at each sign the one that lowers the energy most, as if the defect could turn. Each charge is oriented and turned by itself, so the difference of two charges' printed slopes needn't be a level's. The values hold only for the printed form and its copies under the host's symmetry. Any form on an unlike site or along an unlike bond (basal instead of along c, or the reverse) wasn't strained, though it can lie close in energy and have slopes of the other sign.", "notes": ["At the charge +1: The search met a lower arrangement of the same atoms, as another defect or with the host rebuilt, so this one is only metastable."], "host_crystal": {"space_group": "P6_3mc", "a_b_c_Å": {"HSE06": [3.185, 3.185, 5.178], "DD-r²SCAN": [3.171, 3.171, 5.157], "r²SCAN": [3.184, 3.184, 5.184]}, "volume_per_atom_Å3": {"HSE06": 11.37, "DD-r²SCAN": 11.23, "r²SCAN": 11.38}, "bulk_modulus_GPa": {"HSE06": 199, "DD-r²SCAN": 209, "r²SCAN": 196}, "elastic_constants_in_HSE06_GPa": {"C11": 368, "C12": 134, "C13": 96, "C33": 402, "C44": 101, "C66": 117}, "band_gap_eV": {"HSE06": 3.22, "DD-r²SCAN": 3.81, "r²SCAN": 2.37}, "gap_under_pressure_meV_per_GPa": {"HSE06": 38.6, "DD-r²SCAN": 37.6, "r²SCAN": 35.7, "G₀W₀": 46.2}, "dipole_to_add_per_unit_charge_for_the_conduction_band_in_HSE06_eV": [5.9, 5.9, 11.2, 0.0, 0.0, 0.0]}, "states": [{"charge": 1, "net_spin_μB": 1, "structure_in_HSE06": {"point_group_within_0.04_Å": "m", "in_words": "One O has 1 N at 1.33 Å and 2 Ga at 1.95 Å, and lies 0.74 Å from a site of N, which in the perfect crystal has 4 neighbours at a mean 1.95 Å. One N has 1 O at 1.33 Å and 2 Ga at 1.93 Å, and lies 0.60 Å from a site of N, which in the perfect crystal has 4 neighbours at a mean 1.95 Å. The host's other largest moves are Ga by 0.39 Å and Ga by 0.34 Å. The largest moments, in μB, are 0.63 on N and 0.16 on O.", "nearest_atoms_Å": ["N -0.47 0.27 0.39", "O 0.47 -0.27 -0.39", "Ga -1.87 -0.98 0.81", "Ga -0.09 2.11 0.82", "Ga 0.03 -0.01 -2.27", "Ga 1.85 -1.06 0.74"]}, "Bader_charges_and_volumes_in_HSE06": "O -0.88 e and 10.3 Å³; N -0.52 e and 10.5 Å³; the perfect host's Ga +1.69 e and 9.1 Å³; the perfect host's N -1.69 e and 13.7 Å³", "elastic_dipole_eV": {"HSE06": [18.4, 14.8, 12.6, 1.6, -2.8, -3.2], "DD-r²SCAN": [19.0, 15.2, 12.9, 1.7, -3.0, -3.3], "r²SCAN": [18.6, 14.9, 12.4, 1.6, -2.8, -3.2]}, "relaxation_volume_Å3": {"HSE06": 12.3, "DD-r²SCAN": 12.0, "r²SCAN": 12.5}, "relaxation_volume_with_the_Fermi_level_at_the_conduction_band_Å3": {"HSE06": 18.5, "DD-r²SCAN": 18.1, "r²SCAN": 18.2}, "slopes_of_the_formation_energy": {"meV_per_%_of_biaxial_strain": {"(0 0 1)": {"HSE06": -272, "DD-r²SCAN": -280, "r²SCAN": -276}}, "meV_per_%_of_strain_under_uniaxial_stress": {"[1 0 0], [0 1 0]": {"HSE06": -116, "DD-r²SCAN": -119, "r²SCAN": -117}, "[1 1 0]": {"HSE06": -44, "DD-r²SCAN": -44, "r²SCAN": -45}}}}, {"charge": 0, "net_spin_μB": 0, "structure_in_HSE06": {"point_group_within_0.1_Å": "m", "in_words": "One O lies between the sites, with 1 N at 1.43 Å and 2 Ga at 1.81 to 1.94 Å. One N has 1 O at 1.43 Å and 2 Ga at 1.89 Å, and lies 0.55 Å from a site of N, which in the perfect crystal has 4 neighbours at a mean 1.95 Å. The host's other largest moves are Ga by 0.45 Å.", "nearest_atoms_Å": ["O 0.34 -0.20 -0.60", "N -0.34 0.20 0.60", "Ga -0.17 0.10 -2.32", "Ga -1.91 -0.83 0.81", "Ga -0.24 2.07 0.82", "Ga 1.51 -0.87 0.79"]}, "Bader_charges_and_volumes_in_HSE06": "O -0.97 e and 10.3 Å³; N -1.00 e and 11.1 Å³", "elastic_dipole_eV": {"HSE06": [11.5, 8.7, 18.8, 0.4, -0.6, -2.4], "DD-r²SCAN": [11.8, 8.9, 19.4, 0.4, -0.7, -2.5], "r²SCAN": [11.3, 8.5, 19.0, 0.3, -0.5, -2.4]}, "relaxation_volume_Å3": {"HSE06": 10.5, "DD-r²SCAN": 10.3, "r²SCAN": 10.6}, "slopes_of_the_formation_energy": {"meV_per_%_of_biaxial_strain": {"(0 0 1)": {"HSE06": -112, "DD-r²SCAN": -112, "r²SCAN": -108}}, "meV_per_%_of_strain_under_uniaxial_stress": {"[1 0 0], [0 1 0]": {"HSE06": -57, "DD-r²SCAN": -57, "r²SCAN": -55}, "[1 1 0]": {"HSE06": -1, "DD-r²SCAN": 0, "r²SCAN": 0}}}}, {"charge": -2, "net_spin_μB": 0, "structure_in_HSE06": {"point_group_within_0.1_Å": "3m", "in_words": "One O lies between the sites, with 3 Ga at 1.88 Å.", "nearest_atoms_Å": ["O 0.00 0.00 0.00", "Ga 0.00 -1.72 -0.75", "Ga 1.49 0.86 -0.75", "Ga -1.49 0.86 -0.75"]}, "Bader_charges_and_volumes_in_HSE06": "O -1.40 e and 9.2 Å³", "elastic_dipole_eV": {"HSE06": [11.1, 11.1, 18.1, 0.0, 0.0, 0.0], "DD-r²SCAN": [11.3, 11.3, 18.6, 0.0, 0.0, 0.0], "r²SCAN": [10.5, 10.5, 18.0, 0.0, 0.0, 0.0]}, "relaxation_volume_Å3": {"HSE06": 10.9, "DD-r²SCAN": 10.6, "r²SCAN": 10.6}, "relaxation_volume_with_the_Fermi_level_at_the_conduction_band_Å3": {"HSE06": -1.5, "DD-r²SCAN": -1.5, "r²SCAN": -0.8}, "slopes_of_the_formation_energy": {"meV_per_%_of_biaxial_strain": {"(0 0 1)": {"HSE06": -136, "DD-r²SCAN": -136, "r²SCAN": -125}}, "meV_per_%_of_strain_under_uniaxial_stress": {"[1 0 0], [1 1 0], [0 1 0]": {"HSE06": -46, "DD-r²SCAN": -46, "r²SCAN": -42}}}}], "levels": [{"transition": "(+1/0)", "above_the_valence_band_eV": {"HSE06": 1.15, "DD-r²SCAN": 1.39, "r²SCAN": 0.61}, "growth_of_its_distance_from_the_valence_band_meV_per_GPa": {"HSE06": -11, "DD-r²SCAN": -11, "r²SCAN": -12}, "growth_of_its_distance_from_the_conduction_band_meV_per_GPa": {"HSE06": 50, "DD-r²SCAN": 49, "r²SCAN": 48}}, {"transition": "(0/-2)", "above_the_valence_band_eV": {"HSE06": 2.82, "DD-r²SCAN": 3.0, "r²SCAN": 2.15}, "growth_of_its_distance_from_the_valence_band_meV_per_GPa": {"HSE06": 1, "DD-r²SCAN": 1, "r²SCAN": 0}, "growth_of_its_distance_from_the_conduction_band_meV_per_GPa": {"HSE06": 37, "DD-r²SCAN": 37, "r²SCAN": 36}}], "agreement_of_the_methods": "Each of the defect's volumes and slopes has 3 methods. Of the 15 that aren't close to zero, they agree on every sign, and their range is a median 3% of the largest size. They agree on the order of the charges' volumes.", "series_in_HSE06": {"hydrostatic_pressure": {"volume_change_%": [-1.5, 0.0, 1.5], "pressure_GPa": [3.09, 0.0, -2.88], "band_gap_eV": [3.341, 3.225, 3.11], "charge_+1": {"change_in_formation_energy_meV": [232, 0, -224], "the_same_at_the_conduction_band_meV": [348, 0, -339], "mean_distance_from_O_to_its_1_nearest_N_Å": [1.33, 1.332, 1.334]}, "charge_0": {"change_in_formation_energy_meV": [198, 0, -192], "mean_distance_from_O_to_its_1_nearest_N_Å": [1.43, 1.433, 1.436]}, "charge_-2": {"change_in_formation_energy_meV": [202, 0, -200], "mean_distance_from_O_to_its_3_nearest_Ga_Å": [1.882, 1.881, 1.881]}, "(+1/0)_above_the_valence_band_eV": [1.12, 1.154, 1.187], "(0/-2)_above_the_valence_band_eV": [2.826, 2.824, 2.819]}, "biaxial_strain_on_(0 0 1)": {"strain_%": [-2.0, -1.0, 0.0, 1.0, 2.0], "stress_GPa": [-9.77, -4.71, 0.0, 4.37, 8.4], "volume_change_per_unit_strain": 1.52, "band_gap_eV": [3.321, 3.282, 3.225, 3.094, 2.944], "rise_of_the_valence_top_beyond_its_mean_slope_meV": [15, 4, 0, 62, 137], "charge_+1": {"change_in_formation_energy_meV": [553, 275, 0, -209, -403], "the_same_at_the_conduction_band_meV": [649, 332, 0, -340, -684], "mean_distance_from_O_to_its_1_nearest_N_Å": [1.327, 1.33, 1.332, 1.334, 1.336]}, "charge_0": {"change_in_formation_energy_meV": [159, 92, 0, -184, -419], "mean_distance_from_O_to_its_1_nearest_N_Å": [1.422, 1.428, 1.433, 1.428, 1.428]}, "charge_-2": {"change_in_formation_energy_meV": [240, 128, 0, -260, -548], "mean_distance_from_O_to_its_3_nearest_Ga_Å": [1.865, 1.874, 1.881, 1.888, 1.894]}, "(+1/0)_above_the_valence_band_eV": [0.761, 0.971, 1.154, 1.18, 1.139], "(0/-2)_above_the_valence_band_eV": [2.864, 2.842, 2.824, 2.785, 2.759]}, "uniaxial_stress_along_[1 0 0]_unless_another_is_named": {"strain_%": [-1.0, 0.0, 1.0], "stress_GPa": [-3.15, 0.0, 3.02], "volume_change_per_unit_strain": 0.52, "band_gap_eV": [3.206, 3.225, 3.166], "rise_of_the_valence_top_beyond_its_mean_slope_meV": [39, 0, 36], "charge_+1": {"direction": ["[1 1 0]", null, "[1 0 0]"], "change_in_formation_energy_meV": [82, 0, -83], "the_same_at_the_conduction_band_meV": [63, 0, -142], "mean_distance_from_O_to_its_1_nearest_N_Å": [1.33, 1.332, 1.332]}, "charge_0": {"direction": ["[1 1 0]", null, "[1 0 0]"], "change_in_formation_energy_meV": [-1, 0, -70], "mean_distance_from_O_to_its_1_nearest_N_Å": [1.432, 1.433, 1.431]}, "charge_-2": {"change_in_formation_energy_meV": [-33, 0, -119], "mean_distance_from_O_to_its_3_nearest_Ga_Å": [1.879, 1.881, 1.884]}, "(+1/0)_above_the_valence_band_eV": [1.071, 1.154, 1.167], "(0/-2)_above_the_valence_band_eV": [2.808, 2.824, 2.799]}}, "run_times": ["HSE06 relaxation and search for lower states of the perfect supercell, in the DFT code (300 atoms): 44 s on one H100.", "HSE06 relaxation and search for lower states, in the DFT code, 3 runs (301 atoms): 46 to 61 s each on one H200.", "HSE06 relaxations and searches for lower states under strain of the perfect supercell, in the DFT code, 4 runs (300 atoms): 83 to 145 s each on one H200.", "HSE06 relaxations and searches for lower states under strain, in the DFT code, 3 runs (301 atoms): 301 to 339 s each on one H200.", "HSE06 relaxation and search for lower states, in the DFT code (301 atoms): 57 s on one H100.", "DD-r²SCAN relaxation and search for lower states of the perfect supercell, in the DFT code (300 atoms): 58 s on one H200.", "DD-r²SCAN relaxation and search for lower states, in the DFT code, 3 runs (301 atoms): 62 to 69 s each on one H200.", "r²SCAN relaxation and search for lower states of the perfect supercell, in the DFT code (300 atoms): 103 s on 32 vCPUs (AMD EPYC).", "r²SCAN relaxation and search for lower states, in the DFT code, 3 runs (301 atoms): 120 to 225 s each on 32 vCPUs (AMD EPYC, Intel Xeon)."]}